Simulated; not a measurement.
{"material": "P-6m2 MoP(10-11) on P2₁/m V₂O₅(001)", "family": "metals on semiconductors and insulators", "design": {"substrate": "V2O5", "film": "MoP", "fit": 1}, "method": "One abrupt interface between two stoichiometric slabs in vacuum, at 0 K, with the film strained to the substrate. Indices are on the axes of each space group's standard setting. Each crystal was relaxed beforehand in r²SCAN+rVV10 in VASP. The learned potential PET-MAD ranked its faces and endings, and with D3 chose the arrangement, and but for magnetic metals and some other magnets set the film's thinning and inner displacements and each slab's far face, which DFT holds as they are. r²SCAN+rVV10 in our DFT code (PAW, 480 eV, dipole correction) relaxed up to 6 Å on each side of the interface, and the same atoms of each slab alone, for up to three pairs of endings. The values are those of the pair with the highest work of separation less the cost of its two cuts, which is the potential's less what the bare slabs gain in DFT. Band edges are those of the unstrained bulk crystals in HSE06, plus any spin–orbit shift from r²SCAN in VASP, lined up by the atoms' potentials in each slab's middle, and followed to the interface along any field there.", "check_against_measurements": {"summary": "The barriers were compared with published measurements on 249 pairs, whatever face was measured and with a pair's two barriers related by its measured gap, and were 0.45 eV off for electrons and 0.53 for holes (root mean square), with the largest misses on wide gaps. Their differences between two substrates under one metal beat predicting none, though for electrons only narrowly without the gaps of over 5 eV, but those between two metals on one substrate didn't: they were 0.44 eV off against 0.38, though 70% of those measured at 0.2 eV or more had the right sign. The works were compared with those of 62 pairs, mostly from liquid drops on ceramics or glass and then raised by 28% (the median by which the solid metals' calculated surface energies exceed their liquids' measured surface tensions), and were 0.76 J/m² too high on average, most of all on nitrides, SiC and diamond, and their differences were worse than predicting none (1.04 against 0.54 J/m²). The dipole is unchecked. Where two metals' barriers were calculated to differ by 0.65 eV or more, the measured difference was typically a third of that, so a ranking of metals is the calculation's, and may not hold in real contacts. The 25 electron barriers that were calculated at 0.6 eV or less, with 1.5 eV or more for holes, were 0.5 eV too low on average. About a fifth of the library was added after this comparison: most of its magnets, ordered alloys and semimetals, every crystal of over 24 atoms, and those with Pr, Nd or a noble gas. Eleven electron barriers with those metals, seven of them Cr's, were then 0.77 eV off, or 0.43 without Cr on BN, which was 2.2 eV too low. Three more were stopped unfinished.", "properties": {"electron barrier": {"bar": "missed, with an error in a change of substrate of 0.63 eV, against a bar of 0.40 and 1.31 for predicting no change", "least_change_taken_as_resolved": "0.65 eV"}, "hole barrier": {"bar": "missed, with an error in a change of substrate of 0.80 eV, against a bar of 0.40 and 1.71 for predicting no change", "least_change_taken_as_resolved": "0.8 eV"}}, "failed": {"a barrier's change between two metals on one substrate": "an error of 0.44 eV, against a bar of 0.40 and 0.38 for predicting no change", "work of separation": "an error in a change of 1.04 J/m², against a bar of 0.45 and 0.54 for predicting no change"}}, "known_limit": "Against measurements of liquid metals on crystals with a gap, this method's works of separation did worse than predicting no change. They are those of ideal, clean faces, and can be many times the measured ones, above all on diamond, SiC and nitrides.", "warnings": ["Nothing tests how far the two crystals would react in time, or whether this interface could be grown. Other faces, endings or oxygen contents can give very different values."], "caution": "Some of these results are doubtful; see the notes after them.", "substrate": {"formula": "V2O5", "space_group": "P2_1/m", "lattice_lengths_A": [6.248, 3.549, 6.996], "face": "(001)", "cells_in_the_ending": 1, "outer_planes_before_relaxing": "O, VO at 1.5 Å, O₂ at 2.2 Å, V at 2.8 Å", "on_the_relaxed_bare_face": "each element's outermost atom lies at a depth of 0.0 Å for O and 1.5 Å for V", "hse06_gap_eV": 2.83, "r2scan_rvv10_gap_without_spin_orbit_coupling_eV": 1.75, "spin_orbit_coupling_included": false, "bare_ionisation_energy_eV": 9.77, "bare_electron_affinity_eV": 6.94}, "film": {"formula": "MoP", "space_group": "P-6m2", "lattice_lengths_A": [3.229, 3.229, 3.18], "face": "(10-11)", "cells_in_the_ending": 1, "outer_planes_before_relaxing": "Mo, P at 0.4 Å, Mo at 2.1 Å, P at 2.5 Å", "on_the_relaxed_bare_face": "each element's outermost atom lies at a depth of 0.0 Å for Mo and 0.1 Å for P", "note": "The lattice lengths are the unstrained crystal's, and the bare levels the strained film's.", "bare_work_function_eV": 4.23}, "fit": "5 cells of MoP(10-11) on 3 of V₂O₅(001), with [1-10-1] along [100], in 66.5 Å² and 186 atoms; the film is strained by +2.3% and −4.9% in the plane and +1.0% along its normal", "values": {"electron_barrier_eV": 0.32, "hole_barrier_eV": 2.51, "work_of_separation_J_per_m2": 1.53, "shortest_distance_across_A": 1.97, "interface_dipole_eV": -3.03}, "standard_errors": {"electron_barrier_eV": 0.2, "hole_barrier_eV": 0.2, "interface_dipole_eV": 0.2}, "definitions": {"electron_barrier_eV": "The substrate's conduction edge less the Fermi level.", "hole_barrier_eV": "The Fermi level less the substrate's valence edge.", "work_of_separation_J_per_m2": "The energy to part the interface into two relaxed slabs, with the film still strained.", "shortest_distance_across_A": "The shortest distance between an atom of the substrate and one of the film.", "interface_dipole_eV": "How far joining raises the film's levels against the substrate's, from where a common vacuum level puts them.", "standard_errors": "Rough allowances for tied endings, a field in a slab, charge in r²SCAN's bands or a semimetal's gap on the k-mesh. They aren't statistical, and leave out the method's own error."}, "search": ["the learned potential PET-MAD, with D3's dispersion, relaxed 32 placings, and has a work of separation of 1.62 J/m² for this one", "V₂O₅ ends, before relaxing and in one cell of its face, in O, VO at 1.5 Å, O₂ at 2.2 Å, V at 2.8 Å", "MoP ends, before relaxing and in one cell of its face, in Mo, P at 0.4 Å, Mo at 2.1 Å, P at 2.5 Å"], "other_endings": [], "bonding": "shortest distance across 1.97 Å (Mo–O, the film's atom first); contacts within 1.17 times their covalent radii and 0.7 Å of both atoms' shortest: Mo–O 13.5 per nm² at 1.97–2.20 Å", "structure": {"cell_A": [[0.0, 6.248, 0.0], [-10.647, 0.0, 0.0], [0.0, 0.0, 46.08]], "symbols": "O O V O O V O O V O O V O O O O V O O V O O V O O V O O O O V O O V O O V O O V O O O O V O O V O O V O O V O O O O V O O V O O V O O V O O O O V O O V O O V O O V O O O O V O O V O O V O O V O O O O V O O V O O V O O V O O O O V O O V O O V O O V O O P Mo P Mo P Mo P Mo P Mo P Mo P Mo P Mo P Mo P Mo P Mo P Mo P Mo P Mo P Mo P Mo P Mo P Mo P Mo P Mo P Mo P Mo P Mo P Mo P Mo P Mo P Mo P Mo P Mo P Mo", "substrate_atoms": 126, "positions_from_the_learned_potential_A": [[-4.43, 1.88, 6.54], [-4.44, 5.88, 7.92], [-4.43, 1.48, 8.05], [-6.21, 1.51, 8.66], [-4.44, 3.38, 8.79], [-4.44, 4.91, 9.34], [-6.21, 5.21, 9.81], [-4.44, 0.82, 10.29], [-6.21, 1.13, 10.73], [-6.21, 2.66, 11.26], [-4.44, 4.53, 11.43], [-6.21, 4.57, 12.04], [-6.21, 0.15, 12.16], [-4.44, 1.95, 13.53], [-6.21, 4.15, 13.55], [-4.44, 5.95, 14.92], [-4.44, 1.55, 15.06], [-6.21, 1.56, 15.66], [-4.44, 3.43, 15.81], [-4.44, 4.97, 16.35], [-6.21, 5.29, 16.82], [-4.44, 0.85, 17.26], [-6.21, 1.16, 17.73], [-6.21, 2.71, 18.26], [-4.44, 4.58, 18.42], [-6.21, 4.58, 19.02], [-6.21, 0.19, 19.16], [-4.44, 1.99, 20.53], [-6.21, 4.18, 20.54], [-4.47, 6.0, 22.04], [-4.47, 1.66, 22.06], [-6.24, 1.62, 22.74], [-4.49, 3.48, 22.83], [-4.44, 5.0, 23.4], [-6.25, 5.32, 24.0], [-4.4, 1.02, 24.35], [-6.18, 1.23, 24.88], [-6.23, 2.81, 25.49], [-4.41, 4.64, 25.44], [-6.21, 4.63, 25.84], [-5.9, 0.36, 26.4], [-7.13, 4.92, 27.4], [-0.88, 1.88, 6.54], [-0.89, 5.88, 7.92], [-0.89, 1.48, 8.05], [-2.66, 1.51, 8.66], [-0.89, 3.38, 8.79], [-0.89, 4.91, 9.34], [-2.66, 5.21, 9.81], [-0.89, 0.82, 10.29], [-2.67, 1.13, 10.73], [-2.66, 2.66, 11.26], [-0.89, 4.53, 11.43], [-2.66, 4.57, 12.04], [-2.66, 0.15, 12.16], [-0.89, 1.95, 13.53], [-2.66, 4.15, 13.55], [-0.89, 5.95, 14.92], [-0.89, 1.55, 15.06], [-2.66, 1.56, 15.66], [-0.89, 3.43, 15.81], [-0.89, 4.97, 16.35], [-2.66, 5.29, 16.82], [-0.89, 0.85, 17.26], [-2.66, 1.16, 17.73], [-2.66, 2.71, 18.26], [-0.89, 4.58, 18.42], [-2.66, 4.58, 19.02], [-2.66, 0.19, 19.16], [-0.89, 1.99, 20.53], [-2.66, 4.18, 20.54], [-0.94, 6.0, 21.71], [-0.85, 1.74, 22.06], [-2.67, 1.62, 22.64], [-0.83, 3.51, 22.74], [-0.92, 5.14, 23.09], [-2.6, 5.17, 23.87], [-0.92, 0.73, 24.14], [-2.63, 1.29, 24.61], [-2.41, 2.83, 25.14], [-0.68, 4.53, 26.46], [-2.6, 4.68, 25.87], [-2.57, 0.22, 26.06], [-2.93, 3.79, 27.39], [-7.98, 1.88, 6.54], [-7.99, 5.88, 7.92], [-7.98, 1.48, 8.05], [-9.76, 1.51, 8.66], [-7.99, 3.38, 8.79], [-7.99, 4.91, 9.34], [-9.76, 5.21, 9.81], [-7.99, 0.82, 10.29], [-9.76, 1.13, 10.73], [-9.76, 2.66, 11.26], [-7.99, 4.53, 11.43], [-9.76, 4.57, 12.04], [-9.76, 0.15, 12.16], [-7.99, 1.95, 13.53], [-9.76, 4.15, 13.55], [-7.99, 5.95, 14.92], [-7.99, 1.55, 15.06], [-9.76, 1.56, 15.66], [-7.99, 3.43, 15.81], [-7.99, 4.97, 16.35], [-9.76, 5.29, 16.82], [-7.99, 0.85, 17.26], [-9.76, 1.16, 17.73], [-9.76, 2.71, 18.26], [-7.99, 4.58, 18.42], [-9.76, 4.58, 19.02], [-9.76, 0.19, 19.16], [-7.99, 1.99, 20.53], [-9.76, 4.18, 20.54], [-7.96, 6.0, 22.05], [-7.98, 1.64, 22.05], [-9.74, 1.53, 22.58], [-8.04, 3.46, 22.82], [-8.05, 4.97, 23.39], [-9.88, 5.33, 23.91], [-8.0, 0.96, 24.54], [-9.78, 0.9, 24.77], [-10.08, 2.71, 24.89], [-8.13, 4.59, 25.32], [-9.7, 3.92, 25.96], [-9.9, 0.61, 26.43], [-9.12, 2.88, 27.24], [-0.58, 4.0, 39.54], [-9.35, 2.6, 39.0], [-8.78, 4.24, 37.37], [-0.55, 4.07, 36.99], [-10.6, 5.68, 35.26], [-8.75, 4.26, 34.89], [-10.3, 3.38, 33.16], [-10.56, 5.7, 32.78], [-7.85, 3.57, 31.1], [-10.25, 3.4, 30.69], [-9.72, 5.09, 28.95], [-9.8, 1.18, 28.42], [-2.71, 1.5, 39.54], [-0.83, 0.1, 39.0], [-0.26, 1.74, 37.37], [-2.68, 1.57, 36.99], [-2.08, 3.18, 35.26], [-0.23, 1.76, 34.89], [-1.77, 0.87, 33.14], [-2.05, 3.2, 32.78], [-9.98, 1.07, 31.02], [-1.74, 0.86, 30.66], [-1.04, 2.43, 28.92], [-1.49, 4.75, 28.55], [-6.97, 2.75, 39.54], [-5.09, 1.35, 39.0], [-4.52, 2.99, 37.37], [-6.94, 2.82, 36.99], [-6.34, 4.43, 35.26], [-4.49, 3.01, 34.89], [-6.03, 2.12, 33.16], [-6.3, 4.46, 32.79], [-3.58, 2.31, 31.05], [-5.99, 2.13, 30.7], [-5.39, 3.67, 28.9], [-5.74, 6.0, 28.46], [-4.84, 5.25, 39.54], [-2.96, 3.85, 39.0], [-2.39, 5.49, 37.37], [-4.81, 5.32, 36.99], [-4.21, 0.68, 35.26], [-2.36, 5.51, 34.89], [-3.9, 4.62, 33.14], [-4.18, 0.7, 32.78], [-1.47, 4.8, 31.02], [-3.88, 4.64, 30.66], [-3.32, 0.01, 28.82], [-3.46, 2.38, 28.68], [-9.1, 0.25, 39.54], [-7.22, 5.1, 39.0], [-6.65, 0.49, 37.37], [-9.07, 0.32, 36.99], [-8.47, 1.93, 35.26], [-6.62, 0.51, 34.89], [-8.16, 5.87, 33.16], [-8.45, 1.95, 32.8], [-5.71, 6.06, 31.01], [-8.13, 5.9, 30.68], [-7.47, 1.25, 28.94], [-7.85, 3.6, 28.71]], "relaxed_positions_A": [[-4.43, 1.88, 6.54], [-4.44, 5.88, 7.92], [-4.43, 1.48, 8.05], [-6.21, 1.51, 8.66], [-4.44, 3.38, 8.79], [-4.44, 4.91, 9.34], [-6.21, 5.21, 9.81], [-4.44, 0.82, 10.29], [-6.21, 1.13, 10.73], [-6.21, 2.66, 11.26], [-4.44, 4.53, 11.43], [-6.21, 4.57, 12.04], [-6.21, 0.15, 12.16], [-4.44, 1.95, 13.53], [-6.21, 4.15, 13.55], [-4.44, 5.95, 14.92], [-4.44, 1.55, 15.06], [-6.21, 1.56, 15.66], [-4.44, 3.43, 15.81], [-4.44, 4.97, 16.35], [-6.21, 5.29, 16.82], [-4.44, 0.85, 17.26], [-6.21, 1.16, 17.73], [-6.21, 2.71, 18.26], [-4.44, 4.58, 18.42], [-6.21, 4.58, 19.02], [-6.21, 0.19, 19.16], [-4.44, 1.99, 20.53], [-6.21, 4.18, 20.54], [-4.47, 6.0, 22.05], [-4.46, 1.64, 22.06], [-6.23, 1.61, 22.72], [-4.48, 3.47, 22.82], [-4.43, 4.98, 23.41], [-6.24, 5.32, 24.05], [-4.39, 1.02, 24.32], [-6.17, 1.22, 24.86], [-6.2, 2.79, 25.48], [-4.41, 4.63, 25.39], [-6.22, 4.59, 25.94], [-5.89, 0.35, 26.37], [-7.22, 5.03, 27.42], [-0.88, 1.88, 6.54], [-0.89, 5.88, 7.92], [-0.89, 1.48, 8.05], [-2.66, 1.51, 8.66], [-0.89, 3.38, 8.79], [-0.89, 4.91, 9.34], [-2.66, 5.21, 9.81], [-0.89, 0.82, 10.29], [-2.67, 1.13, 10.73], [-2.66, 2.66, 11.26], [-0.89, 4.53, 11.43], [-2.66, 4.57, 12.04], [-2.66, 0.15, 12.16], [-0.89, 1.95, 13.53], [-2.66, 4.15, 13.55], [-0.89, 5.95, 14.92], [-0.89, 1.55, 15.06], [-2.66, 1.56, 15.66], [-0.89, 3.43, 15.81], [-0.89, 4.97, 16.35], [-2.66, 5.29, 16.82], [-0.89, 0.85, 17.26], [-2.66, 1.16, 17.73], [-2.66, 2.71, 18.26], [-0.89, 4.58, 18.42], [-2.66, 4.58, 19.02], [-2.66, 0.19, 19.16], [-0.89, 1.99, 20.53], [-2.66, 4.18, 20.54], [-0.9, 5.99, 21.74], [-0.85, 1.75, 22.06], [-2.65, 1.6, 22.64], [-0.82, 3.51, 22.72], [-0.89, 5.13, 23.12], [-2.58, 5.18, 23.89], [-0.91, 0.72, 24.17], [-2.63, 1.29, 24.62], [-2.41, 2.82, 25.15], [-0.7, 4.55, 26.47], [-2.64, 4.71, 25.88], [-2.62, 0.24, 26.09], [-2.96, 3.82, 27.39], [-7.98, 1.88, 6.54], [-7.99, 5.88, 7.92], [-7.98, 1.48, 8.05], [-9.76, 1.51, 8.66], [-7.99, 3.38, 8.79], [-7.99, 4.91, 9.34], [-9.76, 5.21, 9.81], [-7.99, 0.82, 10.29], [-9.76, 1.13, 10.73], [-9.76, 2.66, 11.26], [-7.99, 4.53, 11.43], [-9.76, 4.57, 12.04], [-9.76, 0.15, 12.16], [-7.99, 1.95, 13.53], [-9.76, 4.15, 13.55], [-7.99, 5.95, 14.92], [-7.99, 1.55, 15.06], [-9.76, 1.56, 15.66], [-7.99, 3.43, 15.81], [-7.99, 4.97, 16.35], [-9.76, 5.29, 16.82], [-7.99, 0.85, 17.26], [-9.76, 1.16, 17.73], [-9.76, 2.71, 18.26], [-7.99, 4.58, 18.42], [-9.76, 4.58, 19.02], [-9.76, 0.19, 19.16], [-7.99, 1.99, 20.53], [-9.76, 4.18, 20.54], [-7.96, 6.0, 22.08], [-7.98, 1.65, 22.05], [-9.74, 1.52, 22.62], [-8.02, 3.46, 22.82], [-8.02, 4.97, 23.42], [-9.86, 5.32, 23.97], [-7.98, 0.97, 24.55], [-9.77, 0.93, 24.76], [-10.11, 2.72, 24.89], [-8.11, 4.55, 25.34], [-9.71, 3.95, 25.95], [-9.87, 0.61, 26.44], [-9.15, 2.93, 27.26], [-0.64, 4.03, 39.52], [-9.4, 2.63, 38.99], [-8.84, 4.27, 37.36], [-0.61, 4.1, 36.98], [-10.66, 5.71, 35.24], [-8.81, 4.29, 34.87], [-10.34, 3.39, 33.14], [-10.6, 5.72, 32.76], [-7.88, 3.6, 31.08], [-10.27, 3.43, 30.67], [-9.73, 5.11, 28.96], [-9.79, 1.17, 28.38], [-2.77, 1.53, 39.52], [-0.89, 0.13, 38.99], [-0.32, 1.77, 37.36], [-2.74, 1.6, 36.98], [-2.14, 3.21, 35.24], [-0.29, 1.79, 34.87], [-1.81, 0.88, 33.13], [-2.09, 3.21, 32.76], [-10.01, 1.1, 31.02], [-1.77, 0.86, 30.66], [-1.05, 2.42, 28.91], [-1.47, 4.76, 28.52], [-7.03, 2.78, 39.52], [-5.14, 1.38, 38.99], [-4.58, 3.02, 37.36], [-6.99, 2.85, 36.98], [-6.4, 4.46, 35.24], [-4.55, 3.04, 34.87], [-6.07, 2.14, 33.13], [-6.34, 4.48, 32.77], [-3.6, 2.32, 31.02], [-6.01, 2.17, 30.67], [-5.38, 3.67, 28.82], [-5.76, 6.0, 28.44], [-4.9, 5.28, 39.52], [-3.01, 3.88, 38.99], [-2.45, 5.52, 37.36], [-4.86, 5.35, 36.98], [-4.27, 0.71, 35.24], [-2.42, 5.54, 34.87], [-3.94, 4.64, 33.12], [-4.2, 0.72, 32.75], [-1.51, 4.8, 31.01], [-3.9, 4.65, 30.63], [-3.33, -0.01, 28.82], [-3.45, 2.34, 28.64], [-9.16, 0.28, 39.52], [-7.27, 5.13, 38.99], [-6.71, 0.52, 37.36], [-9.12, 0.35, 36.98], [-8.53, 1.96, 35.24], [-6.68, 0.54, 34.87], [-8.2, 5.9, 33.14], [-8.48, 1.97, 32.77], [-5.74, 6.08, 30.99], [-8.16, 5.94, 30.66], [-7.47, 1.3, 28.9], [-7.83, 3.64, 28.68]], "largest_force_eV_per_A": 0.053}, "notes_on_the_results": {"warnings": ["The Fermi level has reached r²SCAN's own conduction band, whose carriers hold it back, so the barriers are less sure. The edges are read just behind the relaxed atoms.", "The joined cell has rearranged, moving an atom of O in V₂O₅ by 1.5 Å, and another search could end elsewhere.", "The crystals have begun to react or mix, and the values include that. These atoms have lost at least half of their shortest bonds to their own crystal, and are bonded to the other: 1 O of V₂O₅ (from V to Mo)."]}, "run_times": ["structure search with the learned potential PET-MAD and D3 (186 atoms): 341 s on 16 vCPUs (AMD EPYC).", "r²SCAN+rVV10 potentials and edges of a bulk crystal in our DFT code (14 atoms): 6 s on 16 vCPUs (AMD EPYC).", "HSE06 band edges of a bulk crystal in our DFT code (14 atoms): 11 s on 16 vCPUs (AMD EPYC).", "r²SCAN+rVV10 relaxation of a slab in our DFT code, 3 runs (60 to 186 atoms): 82 to 830 s each on 16 vCPUs (AMD EPYC).", "r²SCAN+rVV10 single point of a slab in our DFT code (186 atoms): 446 s on 60 vCPUs (Intel Xeon).", "r²SCAN+rVV10 single point of a slab in our DFT code, 2 runs (60 to 126 atoms): 49 to 230 s each on 16 vCPUs (AMD EPYC, Intel Xeon)."]}